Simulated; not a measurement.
{"formula": "Ag2Mg3(AsO4)3", "space_group": "C2/c", "property": "effective masses", "method": {"name": "r²SCAN without spin–orbit coupling or phonons, as the bare bands' conductivity masses, averaged over each edge's carriers at 300 K", "program": "The DFT code and BoltzTraP2 26.3.1"}, "notes": ["A carrier's mass is the harmonic mean over directions.", "The distance to the next band is the least at one k-point, among the states within 0.1 eV of the edge.", "The moments are held in their order, which a real crystal may have lost at 300 K. Another order, even of nearly the same energy, can halve or double a heavy mass.", "Values are capped at 50 mₑ. A heavier mass is only rough, and the interpolation's noise can make it far too light.", "Coordinates of k are in the reciprocal axes of the conventional cell.", "The remaining notes are on the crystal's structure and ground state.", "r²SCAN can choose the wrong magnetic order, or give one to a crystal that really has none."], "caution": "Some of these results are doubtful; see the notes after them.", "values": {"electron_mass_mₑ": 31, "electron_masses_by_direction_mₑ": {"along b": 21, "at 4° from a": 22, "at 4° from the normal to the ab plane": "over 50"}, "electron_density_of_states_mass_mₑ": 15, "effective_density_of_conduction_states_at_300_K_per_cm3": 1.4e+21, "conduction_bottom_at": "zone-boundary point k = (0, 0, 0.5)", "distance_to_the_next_conduction_band_of_its_spin_eV": 1.69, "hole_mass_mₑ": 5.5, "hole_masses_by_direction_mₑ": {"at 5° from c": 2.4, "at 5° from the normal to the bc plane": 9.5, "along b": "over 50"}, "hole_density_of_states_mass_mₑ": 6.7, "effective_density_of_valence_states_at_300_K_per_cm3": 4.3e+20, "valence_top_at": "zone-boundary point k = (0, 1, 0)", "distance_to_the_next_valence_band_of_its_spin_eV": 0.03}, "structure": {"cell": {"a": 12.275, "b": 13.155, "c": 6.673, "beta": 112.75}, "sites": [["Ag", "4a", 0, 0, 0], ["Ag", "4e", 0, 0.4959, 0.25], ["Mg", "4e", 0, 0.7496, 0.25], ["Mg", "8f", 0.2177, 0.1585, 0.6254], ["As", "4e", 0, 0.2778, 0.25], ["As", "8f", 0.2381, 0.1182, 0.1284], ["O", "8f", 0.0389, 0.2089, 0.4795], ["O", "8f", 0.1048, 0.3659, 0.2578], ["O", "8f", 0.1145, 0.3784, 0.8135], ["O", "8f", 0.162, 0.1685, 0.8811], ["O", "8f", 0.1914, 0.0029, 0.628], ["O", "8f", 0.217, 0.1878, 0.3216]], "relaxed_in": "r²SCAN", "starting_structure": "a guess, made by putting other elements into another crystal's structure, and relaxing or resizing it with learned potentials"}, "ground_state": {"method": "r²SCAN", "program": "dft", "energy_above_hull_meV_per_atom": 0, "magnetic_order": "antiferromagnetic", "kind_of_order_is_decided_in_this_method": false}, "notes_on_the_results": {"notes": ["Electrons, whose edge lies at the zone-boundary point k = (0, 0, 0.5): 20.7 mₑ along b, 22.3 at 4° from a and 230 at 4° from the normal to the ab plane, with a harmonic mean of 30.8. Their density-of-states mass, with all bands and valleys, is 14.8 mₑ. At the edge's own wavevector, the next band of its spin lies 2.92 eV higher. Among the states within 0.1 eV of the edge, that vertical distance falls to about 1.69 eV.", "Holes, whose edge lies at the zone-boundary point k = (0, 1, 0): 2.38 mₑ at 5° from c, 9.52 at 5° from the normal to the bc plane and 67 along b, with a harmonic mean of 5.55. Their density-of-states mass, with all bands and valleys, is 6.67 mₑ. At the edge's own wavevector, the next band of its spin lies 0.11 eV lower. Among the states within 0.1 eV of the edge, that vertical distance falls to about 0.03 eV.", "The gap of these bands, 0.91 eV, is well under HSE06's, 2.12, so their edges may be other states than the real ones, or have other shapes.", "The remaining notes are on the crystal's structure and ground state.", "The magnetic order is undecided, since the lowest states are too close to rank with confidence.", "Without a U, the gap in r²SCAN of a compound with moments on an open d shell can be several times too narrow."], "on_the_method": {"known_error": "We have no test on magnets or on bands as narrow as its electrons' and holes', whose masses depend strongly on the functional, and whose real carriers often hop as small polarons."}}, "run_times": {"this_property": ["r²SCAN single point with band energies, 6 runs (40 atoms, 90 k-points, spin-polarised): from 65 s (bands at 1 k-point) to 6.9 min (bands at 320 k-points) on 16 vCPUs (AMD EPYC), summing to 21 min.", "BoltzTraP2, band interpolation and Boltzmann transport (40 atoms, 8 bands, 386 irreducible k-points): 3 s on 4 vCPUs (AMD EPYC).", "Together these used 5.6 vCPU-hours."]}}